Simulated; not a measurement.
{"series": "On surfaces of HfF₄, a metal atom takes 1 TMEDA", "what_changes": "the face or the site", "about": "These values are gathered from the members' own records, and the series may have further members that aren't given here. A pair of members is compared in the methods that have both. The methods disagree on it if two put it in opposite orders, each by more than any stated margin, and it's otherwise too close to tell if one is within that margin. Signs are counted likewise. A percentage is null where the mean size is within the margin. Agreement between methods doesn't show that they're right.", "quantities": [{"quantity": "the energy to take up the last ligand, in eV", "methods_and_checks": ["A model of a step in thermal atomic layer etching. Materials and reagents are varied systematically, so this pair needn't be a known or workable etch. Each value is the energy of its equation's right side less the left, so a large positive one is a very unfavourable step. What isn't in square brackets is a gas. Each gas is the one written molecule, though some would condense or form dimers, as those of Al and Ga do strongly. Plane-wave PAW DFT, with no zero-point terms. Learned potentials proposed the structures, r²SCAN+rVV10 converged them, and any other method is a single point on those. RPBE has no dispersion term, so can put a state that dispersion binds, as it does a large adsorbed molecule, far too high. This sort of step hasn't been checked against measurements on surfaces. With two or more ligands on the atom, one search alone can miss a far lower form. "], "members": [{"member": "HfF₄(100)", "note": "[surface] + TMEDA → [Hf with 1 TMEDA]. TMEDA is tetramethylethylenediamine.", "r²SCAN+rVV10": -2.23, "HSE06-D3(BJ)": -1.9, "rev-vdW-DF2": -1.72, "RPBE": 0.37, "ωB97M-V": -2.32}, {"member": "HfF₄(100) with one added HfF₄ unit", "note": "[surface] + TMEDA → [Hf with 1 TMEDA]. It starts from a rebuilt surface, 0.09 eV below the prepared one in r²SCAN+rVV10, in which the Hf atom has 6 F as neighbours. HSE06-D3(BJ), rev-vdW-DF2 and above all RPBE put the prepared surface below the rebuilt one, which shifts their values wherever only one side is rebuilt. With 1 TMEDA, 1 of the surface's own F has gone to a new site, and that state's energy includes this, on which the methods can differ much. TMEDA is tetramethylethylenediamine.", "r²SCAN+rVV10": -2.94, "HSE06-D3(BJ)": -2.81, "rev-vdW-DF2": -2.58, "ωB97M-V": -2.94}, {"member": "amorphous HfF₄", "note": "[surface] + TMEDA → [Hf with 1 TMEDA]. TMEDA is tetramethylethylenediamine. Its own record lists a doubt.", "r²SCAN+rVV10": -2.4, "HSE06-D3(BJ)": -2.13, "rev-vdW-DF2": -1.95, "RPBE": -0.07, "ωB97M-V": -2.46}]}, {"quantity": "the energy for the atom to leave with its ligands, in eV", "methods_and_checks": ["A model of a step in thermal atomic layer etching. Materials and reagents are varied systematically, so this pair needn't be a known or workable etch. Each value is the energy of its equation's right side less the left, so a large positive one is a very unfavourable step. What isn't in square brackets is a gas. Each gas is the one written molecule, though some would condense or form dimers, as those of Al and Ga do strongly. Plane-wave PAW DFT, with no zero-point terms. Learned potentials proposed the structures, r²SCAN+rVV10 converged them, and any other method is a single point on those. RPBE has no dispersion term, so can put a state that dispersion binds, as it does a large adsorbed molecule, far too high. This sort of step hasn't been checked against measurements on surfaces. With two or more ligands on the atom, one search alone can miss a far lower form. "], "members": [{"member": "HfF₄(100)", "note": "[Hf with 1 TMEDA] → [vacancy] + HfF₄(TMEDA).", "r²SCAN+rVV10": 3.72, "HSE06-D3(BJ)": 3.2, "rev-vdW-DF2": 2.56, "RPBE": -0.55, "ωB97M-V": 3.81}, {"member": "HfF₄(100) with one added HfF₄ unit", "note": "[Hf with 1 TMEDA] → [vacancy] + HfF₄(TMEDA). It starts from a rebuilt surface, 0.09 eV below the prepared one in r²SCAN+rVV10, in which the Hf atom has 6 F as neighbours. HSE06-D3(BJ), rev-vdW-DF2 and above all RPBE put the prepared surface below the rebuilt one, which shifts their values wherever only one side is rebuilt. With 1 TMEDA, 1 of the surface's own F has gone to a new site, and that state's energy includes this, on which the methods can differ much.", "r²SCAN+rVV10": 2.99, "HSE06-D3(BJ)": 2.49, "rev-vdW-DF2": 2.0, "RPBE": -0.6, "ωB97M-V": 3.01}, {"member": "amorphous HfF₄", "note": "[Hf with 1 TMEDA] → [vacancy] + HfF₄(TMEDA). Its own record lists a doubt.", "r²SCAN+rVV10": 3.23, "HSE06-D3(BJ)": 2.93, "rev-vdW-DF2": 2.33, "RPBE": -0.2, "ωB97M-V": 3.31}], "agreement": {"margin": 0.03, "all methods but RPBE": {"on_each_member's_sign": {"agree": 3, "disagree": 0}, "on_each_pair's_order": {"agree": 3, "disagree": 0}}, "all methods": {"on_each_member's_sign": {"agree": 0, "disagree": 3}, "on_each_pair's_order": {"agree": 2, "disagree": 1}}, "HSE06-D3(BJ) against r²SCAN+rVV10": {"on_each_member's_sign": {"agree": 3, "disagree": 0}, "on_each_pair's_order": {"agree": 3, "disagree": 0}, "mean_difference": -0.44, "mean_absolute_difference_as_percent_of_the_mean_size": 13.3, "mean_absolute_difference_in_changes_between_members_as_percent_of_their_mean_size": 30.1}, "rev-vdW-DF2 against r²SCAN+rVV10": {"on_each_member's_sign": {"agree": 3, "disagree": 0}, "on_each_pair's_order": {"agree": 3, "disagree": 0}, "mean_difference": -1.02, "mean_absolute_difference_as_percent_of_the_mean_size": 30.7, "mean_absolute_difference_in_changes_between_members_as_percent_of_their_mean_size": 35.6}, "ωB97M-V against r²SCAN+rVV10": {"on_each_member's_sign": {"agree": 3, "disagree": 0}, "on_each_pair's_order": {"agree": 3, "disagree": 0}, "mean_difference": 0.0633, "mean_absolute_difference_as_percent_of_the_mean_size": 1.9, "mean_absolute_difference_in_changes_between_members_as_percent_of_their_mean_size": 9.6}, "RPBE against r²SCAN+rVV10": {"on_each_member's_sign": {"agree": 0, "disagree": 3}, "on_each_pair's_order": {"agree": 2, "disagree": 1}, "mean_difference": -3.76, "mean_absolute_difference_as_percent_of_the_mean_size": 113.6, "mean_absolute_difference_in_changes_between_members_as_percent_of_their_mean_size": 115.1}}}, {"quantity": "the energy of the whole removal from this site, in eV", "methods_and_checks": ["A model of a step in thermal atomic layer etching. Materials and reagents are varied systematically, so this pair needn't be a known or workable etch. Each value is the energy of its equation's right side less the left, so a large positive one is a very unfavourable step. What isn't in square brackets is a gas. Each gas is the one written molecule, though some would condense or form dimers, as those of Al and Ga do strongly. Plane-wave PAW DFT, with no zero-point terms. Learned potentials proposed the structures, r²SCAN+rVV10 converged them, and any other method is a single point on those. RPBE has no dispersion term, so can put a state that dispersion binds, as it does a large adsorbed molecule, far too high. This sort of step hasn't been checked against measurements on surfaces. With two or more ligands on the atom, one search alone can miss a far lower form. "], "members": [{"member": "HfF₄(100)", "note": "[surface] + TMEDA → [vacancy] + HfF₄(TMEDA).", "r²SCAN+rVV10": 1.49, "HSE06-D3(BJ)": 1.3, "rev-vdW-DF2": 0.84, "RPBE": -0.19, "ωB97M-V": 1.49}, {"member": "HfF₄(100) with one added HfF₄ unit", "note": "[surface] + TMEDA → [vacancy] + HfF₄(TMEDA). It starts from a rebuilt surface, 0.09 eV below the prepared one in r²SCAN+rVV10, in which the Hf atom has 6 F as neighbours. HSE06-D3(BJ), rev-vdW-DF2 and above all RPBE put the prepared surface below the rebuilt one, which shifts their values wherever only one side is rebuilt.", "r²SCAN+rVV10": 0.05, "ωB97M-V": 0.07}, {"member": "amorphous HfF₄", "note": "[surface] + TMEDA → [vacancy] + HfF₄(TMEDA). Its own record lists a doubt.", "r²SCAN+rVV10": 0.83, "HSE06-D3(BJ)": 0.8, "rev-vdW-DF2": 0.38, "ωB97M-V": 0.86}]}]}